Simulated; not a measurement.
{"formula": "Na2SiSe4", "space_group": "C2/m", "property": "effective masses", "method": {"name": "r²SCAN+rVV10 without spin–orbit coupling or phonons, as the bare bands' conductivity masses, averaged over each edge's carriers at 300 K", "program": "The DFT code and BoltzTraP2 26.3.1", "known_error": "In our tests against HSE06 with spin–orbit coupling, r²SCAN's mean masses were 8% off for the electrons of 12 semiconductors and 13% off for the holes of nine, which were mostly too light."}, "notes": ["A carrier's mass is the harmonic mean over directions.", "The distance to the next band is the least at one k-point, among the states within 0.1 eV of the edge.", "Coordinates of k are in the reciprocal axes of the conventional cell.", "The remaining notes are on the crystal's structure and ground state.", "The gap in r²SCAN+rVV10 is typically 20 to 30% too narrow, by our tests."], "structure": {"cell": {"a": 12.907, "b": 7.238, "c": 9.018, "beta": 119.25}, "sites": [["Na", "4i", 0.1149, 0, 0.3622], ["Na", "4i", 0.3599, 0, 0.2104], ["Si", "4i", 0.3293, 0, 0.7647], ["Se", "4i", 0.1424, 0, 0.7048], ["Se", "4i", 0.3834, 0, 0.5684], ["Se", "8j", 0.1064, 0.248, 0.0563]], "relaxed_in": "r²SCAN+rVV10", "starting_structure": "a guess, made by putting other elements into another crystal's structure, and relaxing or resizing it with learned potentials"}, "values": {"electron_mass_mₑ": 0.6, "electron_masses_by_direction_mₑ": {"at 6° from the normal to the bc plane": 0.29, "along b": 1.1, "at 6° from c": 1.7}, "electron_density_of_states_mass_mₑ": 0.78, "effective_density_of_conduction_states_at_300_K_per_cm3": 1.7e+19, "conduction_bottom_at": "zone-boundary point k = (1, 0, −0.5)", "distance_to_the_next_conduction_band_eV": 0.96, "hole_mass_mₑ": 0.95, "hole_masses_by_direction_mₑ": {"along b": 0.54, "at 18° from c": 1.1, "at 18° from the normal to the bc plane": 3.0}, "hole_density_of_states_mass_mₑ": 1.2, "effective_density_of_valence_states_at_300_K_per_cm3": 3.2e+19, "valence_top_at": "Γ", "distance_to_the_next_valence_band_eV": 0.23}, "ground_state": {"method": "r²SCAN+rVV10", "program": "dft", "energy_above_hull_meV_per_atom": 68, "magnetic_order": "none"}, "run_times": {"this_property": ["r²SCAN+rVV10 single point with band energies, 6 runs (14 atoms, 30 k-points): from 16 s (bands at 44 k-points) to 52 s (bands at 320 k-points) on 16 vCPUs (Intel Xeon), summing to 3.6 min.", "BoltzTraP2, band interpolation and Boltzmann transport (14 atoms, 3 bands, 808 irreducible k-points): 28 s on 4 vCPUs (AMD EPYC).", "Together these used 60 vCPU-minutes."]}}